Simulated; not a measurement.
{"material": "P-6m2 NbN(10-11) on C2/c Y₂MoO₆(110)", "family": "metals on semiconductors and insulators", "design": {"substrate": "Y2MoO6", "film": "NbN P-6m2", "fit": 1}, "method": "One abrupt interface between two stoichiometric slabs in vacuum, at 0 K, with the film strained to the substrate. Indices are on the axes of each space group's standard setting. Each crystal was relaxed beforehand in r²SCAN+rVV10 in VASP. The learned potential PET-MAD ranked its faces and endings, and with D3 chose the arrangement, and but for magnetic metals and some other magnets set the film's thinning and inner displacements and each slab's far face, which DFT holds as they are. r²SCAN+rVV10 in our DFT code (PAW, 480 eV, dipole correction) relaxed up to 6 Å on each side of the interface, and the same atoms of each slab alone, for up to three pairs of endings. The values are those of the pair with the highest work of separation less the cost of its two cuts, which is the potential's less what the bare slabs gain in DFT. Band edges are those of the unstrained bulk crystals in HSE06, plus any spin–orbit shift from r²SCAN in VASP, lined up by the atoms' potentials in each slab's middle, and followed to the interface along any field there.", "check_against_measurements": {"summary": "The barriers were compared with published measurements on 249 pairs, whatever face was measured and with a pair's two barriers related by its measured gap, and were 0.45 eV off for electrons and 0.53 for holes (root mean square), with the largest misses on wide gaps. Their differences between two substrates under one metal beat predicting none, though for electrons only narrowly without the gaps of over 5 eV, but those between two metals on one substrate didn't: they were 0.44 eV off against 0.38, though 70% of those measured at 0.2 eV or more had the right sign. The works were compared with those of 62 pairs, mostly from liquid drops on ceramics or glass and then raised by 28% (the median by which the solid metals' calculated surface energies exceed their liquids' measured surface tensions), and were 0.76 J/m² too high on average, most of all on nitrides, SiC and diamond, and their differences were worse than predicting none (1.04 against 0.54 J/m²). The dipole is unchecked. Where two metals' barriers were calculated to differ by 0.65 eV or more, the measured difference was typically a third of that, so a ranking of metals is the calculation's, and may not hold in real contacts. The 25 electron barriers that were calculated at 0.6 eV or less, with 1.5 eV or more for holes, were 0.5 eV too low on average. About a fifth of the library was added after this comparison: most of its magnets, ordered alloys and semimetals, every crystal of over 24 atoms, and those with Pr, Nd or a noble gas. Eleven electron barriers with those metals, seven of them Cr's, were then 0.77 eV off, or 0.43 without Cr on BN, which was 2.2 eV too low. Three more were stopped unfinished.", "properties": {"electron barrier": {"bar": "missed, with an error in a change of substrate of 0.63 eV, against a bar of 0.40 and 1.31 for predicting no change", "least_change_taken_as_resolved": "0.65 eV"}, "hole barrier": {"bar": "missed, with an error in a change of substrate of 0.80 eV, against a bar of 0.40 and 1.71 for predicting no change", "least_change_taken_as_resolved": "0.8 eV"}}, "failed": {"a barrier's change between two metals on one substrate": "an error of 0.44 eV, against a bar of 0.40 and 0.38 for predicting no change", "work of separation": "an error in a change of 1.04 J/m², against a bar of 0.45 and 0.54 for predicting no change"}}, "known_limit": "Against measurements of liquid metals on crystals with a gap, this method's works of separation did worse than predicting no change. They are those of ideal, clean faces, and can be many times the measured ones, above all on diamond, SiC and nitrides.", "warnings": ["Only those faces of Y₂MoO₆ that have small cells were tried, so it may have one of lower energy.", "Nothing tests how far the two crystals would react in time, or whether this interface could be grown. Other faces, endings or oxygen contents can give very different values."], "caution": "Some of these results are doubtful; see the notes after them.", "substrate": {"formula": "Y2MoO6", "space_group": "C2/c", "lattice_lengths_A": [16.307, 10.98, 5.335], "face": "(110)", "cells_in_the_ending": 1, "outer_planes_before_relaxing": "O, MoO at 1.2 Å, O at 1.5 Å, YO at 2.1 Å (the cut goes through a plane of YO₂, and leaves it partly filled, with O)", "on_the_relaxed_bare_face": "each element's outermost atom lies at a depth of 0.0 Å for O, 1.4 Å for Mo and 2.4 Å for Y", "hse06_gap_eV": 3.33, "r2scan_rvv10_gap_without_spin_orbit_coupling_eV": 2.3, "spin_orbit_coupling_included": true, "bare_ionisation_energy_eV": 7.86, "bare_electron_affinity_eV": 4.53}, "film": {"formula": "NbN", "space_group": "P-6m2", "lattice_lengths_A": [2.948, 2.948, 2.873], "face": "(10-11)", "cells_in_the_ending": 1, "outer_planes_before_relaxing": "Nb, N at 0.3 Å, Nb at 1.9 Å, N at 2.2 Å", "on_the_relaxed_bare_face": "each element's outermost atom lies at a depth of 0.0 Å for Nb and 0.3 Å for N", "note": "The lattice lengths are the unstrained crystal's, and the bare levels the strained film's.", "bare_work_function_eV": 3.76}, "fit": "9 cells of NbN(10-11) on 2 of Y₂MoO₆(110), with [14-5-6] along [1-12], in 101.3 Å² and 342 atoms; the film is strained by +2.5% and −3.1% in the plane and +0.2% along its normal", "values": {"electron_barrier_eV": 0.32, "hole_barrier_eV": 3.01, "work_of_separation_J_per_m2": 2.76, "shortest_distance_across_A": 2.02, "interface_dipole_eV": -1.1}, "standard_errors": {"work_of_separation_J_per_m2": 0.03, "electron_barrier_eV": 0.21, "hole_barrier_eV": 0.21, "interface_dipole_eV": 0.44, "shortest_distance_across_A": 0.02}, "definitions": {"electron_barrier_eV": "The substrate's conduction edge less the Fermi level.", "hole_barrier_eV": "The Fermi level less the substrate's valence edge.", "work_of_separation_J_per_m2": "The energy to part the interface into two relaxed slabs, with the film still strained.", "shortest_distance_across_A": "The shortest distance between an atom of the substrate and one of the film.", "interface_dipole_eV": "How far joining raises the film's levels against the substrate's, from where a common vacuum level puts them.", "standard_errors": "Rough allowances for tied endings, a field in a slab, charge in r²SCAN's bands or a semimetal's gap on the k-mesh. They aren't statistical, and leave out the method's own error."}, "search": ["the learned potential PET-MAD, with D3's dispersion, relaxed 32 placings of 2 pairs of endings, and has a work of separation of 2.84 J/m² for this one", "Y₂MoO₆ ends, before relaxing and in one cell of its face, in O, MoO at 1.2 Å, O at 1.5 Å, YO at 2.1 Å (the cut goes through a plane of YO₂, and leaves it partly filled, with O)", "NbN ends, before relaxing and in one cell of its face, in Nb, N at 0.3 Å, Nb at 1.9 Å, N at 2.2 Å"], "other_endings": ["in the same DFT with Y₂MoO₆ ending in O, O₂ at 1.3 Å, Mo at 1.5 Å, YO₂ at 2.7 Å (the cut goes through a plane of YO₂, and leaves it partly filled, with O), which ranks 0.07 J/m² behind: electron barrier 0.23 eV, hole barrier 3.10 eV, dipole −1.89 eV and work of separation 2.70 J/m², with a bare ionisation energy of 8.75 eV for Y₂MoO₆ and Nb–O nearest across (its joined cell's furthest atom, of O, moved 2.87 Å; less sure, for charge in r²SCAN's own bands, a rearranged joined cell and the start of a reaction or of mixing)", "another pair of endings ties with the first, in this ranking or in the potential's alone, so its values could have come first"], "bonding": "shortest distance across 2.02 Å (Nb–O, the film's atom first); contacts within 1.17 times their covalent radii and 0.7 Å of both atoms' shortest: Nb–O 15.8 per nm² at 2.02–2.33 Å, N–Mo 2.0 per nm² at 2.13–2.28 Å, N–Y 1.0 per nm² at 2.63 Å, Nb–Mo 1.0 per nm² at 2.76 Å", "structure": {"cell_A": [[2.782, 9.493, 0.0], [-10.67, 0.0, 0.0], [0.0, 0.0, 56.0]], "symbols": "O Mo O O O Y O O Y O Mo O O O Y O O Y Y O O Y O O O Mo O Y O O Y O O O O Mo Mo O O O O Y O O Y O Mo O O O Y O O Y Y O O Y O O O Mo O Y O O Y O O O O Mo Mo O O O O Y O O Y O Mo O O O Y O O Y Y O O Y O O O Mo O Y O O Y O O O Mo O O Mo O O O Y O O Y O Mo O O O Y O O Y Y O O Y O O O Mo O Y O O Y O O O O Mo Mo O O O O Y O O Y O Mo O O O Y O O Y Y O O Y O O O Mo O Y O O Y O O O O Mo Mo O O O O Y O O Y O Mo O O O Y O O Y Y O O Y O O O Mo O Y O O Y O O O Mo O N Nb N Nb N Nb N Nb N Nb N Nb N Nb N Nb N Nb N Nb N Nb N Nb N Nb N Nb N Nb N Nb N Nb N Nb N Nb N Nb N Nb N Nb N Nb N Nb N Nb N Nb N Nb N Nb N Nb N Nb N Nb N Nb N Nb N Nb N Nb N Nb N Nb N Nb N Nb N Nb N Nb N Nb N Nb N Nb N Nb N Nb N Nb N Nb N Nb N Nb N Nb N Nb N Nb N Nb N Nb N Nb N Nb N Nb N Nb N Nb N Nb N Nb N Nb", "substrate_atoms": 216, "positions_from_the_learned_potential_A": [[-6.07, 0.04, 7.49], [-1.68, 0.22, 8.87], [-5.58, 8.56, 8.76], [-2.18, 1.96, 9.0], [-4.86, 2.31, 9.61], [-1.35, 3.81, 9.94], [-3.21, 9.16, 10.29], [-2.25, 5.72, 10.2], [-6.76, 7.72, 10.52], [-3.25, 0.47, 11.16], [-4.11, 2.05, 11.16], [-2.76, 3.23, 11.54], [-5.28, 3.98, 11.55], [-5.2, 7.28, 11.98], [-3.73, 5.59, 12.1], [-2.54, 7.54, 12.47], [-5.33, 1.56, 12.41], [-4.0, 9.14, 12.57], [-0.94, 3.43, 13.56], [-2.46, 1.56, 13.66], [-2.38, 5.01, 13.74], [-6.44, 6.96, 14.04], [-5.04, 5.25, 14.04], [-5.04, 8.71, 14.53], [-7.62, 9.39, 14.62], [-3.67, 1.02, 14.9], [-4.48, 2.62, 14.98], [-3.61, 4.89, 15.62], [-2.5, 6.86, 15.84], [-1.82, 3.26, 15.89], [-3.77, 8.6, 16.33], [-5.26, 6.72, 16.52], [-3.03, 0.78, 16.55], [-0.36, 1.17, 17.11], [-5.11, 4.16, 17.33], [-1.0, 2.81, 17.43], [-6.66, 6.61, 17.66], [-2.55, 5.26, 17.76], [-7.3, 8.25, 17.98], [-4.63, 8.65, 18.54], [-2.4, 2.7, 18.57], [-3.89, 0.82, 18.76], [-5.84, 6.16, 19.2], [-5.15, 2.56, 19.26], [-4.05, 4.54, 19.47], [-3.18, 6.81, 20.11], [-3.99, 8.41, 20.19], [-0.04, 0.03, 20.47], [-2.62, 0.72, 20.56], [-2.6, 4.18, 21.04], [-1.22, 2.46, 21.06], [-5.27, 4.42, 21.37], [-5.22, 7.86, 21.43], [-6.72, 6.01, 21.55], [-3.72, 0.27, 22.5], [-2.44, 7.91, 22.62], [-5.17, 1.87, 22.68], [-3.89, 3.83, 22.99], [-2.5, 2.1, 23.01], [-2.49, 5.56, 23.49], [-5.07, 6.25, 23.58], [-3.67, 7.37, 23.85], [-4.48, 8.97, 23.94], [-1.05, 1.75, 24.57], [-5.29, 3.72, 24.79], [-4.6, 0.12, 24.85], [-6.55, 5.46, 25.29], [-2.71, 3.58, 25.47], [-3.03, 7.13, 25.51], [-5.69, 7.52, 26.07], [-2.56, 1.02, 26.28], [-6.33, 9.16, 26.39], [-4.11, 3.47, 26.62], [-5.33, 2.12, 26.72], [-4.75, 5.11, 26.94], [-2.08, 5.51, 27.5], [-7.73, 9.05, 27.53], [-3.89, 7.18, 27.71], [-3.29, 3.02, 28.16], [-5.15, 8.91, 28.21], [-1.5, 1.39, 28.43], [-5.96, 3.66, 29.07], [-1.44, 5.27, 29.15], [-5.37, 6.38, 29.42], [-2.62, 7.07, 29.52], [-5.39, 1.0, 29.98], [-6.59, 8.85, 30.0], [-2.71, 1.24, 30.34], [-2.64, 4.74, 30.43], [-4.11, 2.87, 30.39], [-3.84, 6.66, 31.3], [-5.21, 4.72, 31.39], [-5.22, 8.4, 31.7], [-1.38, 0.64, 32.04], [-2.53, 8.42, 31.96], [-5.22, 2.35, 32.34], [-2.28, 2.91, 32.67], [-6.24, 4.24, 32.76], [-2.07, 5.41, 33.64], [-6.24, 7.81, 33.6], [-2.97, 0.33, 33.56], [-4.35, 6.52, 33.41], [-3.95, 2.03, 34.02], [-5.2, 4.13, 34.24], [-3.04, 3.49, 35.35], [-2.82, 7.35, 35.41], [-3.71, 5.5, 34.9], [-5.53, 6.42, 35.48], [-0.73, 0.04, 7.49], [-7.01, 0.22, 8.87], [-0.24, 8.56, 8.76], [-7.52, 1.96, 9.0], [0.48, 2.31, 9.61], [-6.69, 3.81, 9.94], [2.12, 9.16, 10.29], [-7.59, 5.72, 10.2], [-1.43, 7.72, 10.52], [-8.58, 0.47, 11.16], [-9.45, 2.05, 11.16], [-8.09, 3.23, 11.54], [0.05, 3.98, 11.55], [0.14, 7.28, 11.98], [1.61, 5.59, 12.1], [-7.88, 7.54, 12.47], [0.01, 1.56, 12.41], [1.33, 9.14, 12.57], [-6.27, 3.43, 13.56], [-7.79, 1.56, 13.66], [-7.72, 5.01, 13.74], [-1.1, 6.96, 14.04], [0.29, 5.25, 14.04], [0.3, 8.71, 14.53], [-2.28, 9.39, 14.62], [-9.0, 1.02, 14.9], [-9.82, 2.62, 14.98], [-8.94, 4.89, 15.62], [-7.84, 6.86, 15.84], [-7.15, 3.26, 15.89], [1.56, 8.6, 16.33], [0.08, 6.72, 16.52], [-8.36, 0.78, 16.55], [-5.69, 1.17, 17.11], [0.23, 4.16, 17.33], [-6.33, 2.81, 17.43], [-1.32, 6.61, 17.66], [-7.89, 5.26, 17.76], [-1.96, 8.25, 17.98], [0.7, 8.65, 18.54], [-7.73, 2.7, 18.57], [-9.22, 0.82, 18.76], [-0.51, 6.16, 19.2], [0.18, 2.56, 19.26], [1.28, 4.54, 19.47], [-8.51, 6.81, 20.11], [1.34, 8.41, 20.19], [-5.37, 0.03, 20.47], [-7.95, 0.72, 20.56], [-7.94, 4.18, 21.04], [-6.55, 2.46, 21.06], [0.07, 4.42, 21.37], [0.12, 7.86, 21.43], [-1.39, 6.01, 21.55], [-9.06, 0.27, 22.5], [-7.78, 7.91, 22.62], [0.16, 1.87, 22.68], [-9.22, 3.83, 22.99], [-7.84, 2.1, 23.01], [-7.82, 5.56, 23.49], [0.27, 6.25, 23.58], [1.67, 7.37, 23.85], [0.85, 8.97, 23.94], [-6.39, 1.75, 24.57], [0.05, 3.72, 24.79], [-9.93, 0.12, 24.85], [-1.22, 5.46, 25.29], [-8.04, 3.58, 25.47], [-8.36, 7.13, 25.51], [-0.36, 7.52, 26.07], [-7.89, 1.02, 26.28], [-1.0, 9.16, 26.39], [-9.44, 3.47, 26.62], [0.0, 2.12, 26.72], [0.59, 5.11, 26.94], [-7.41, 5.51, 27.5], [-2.4, 9.05, 27.53], [1.45, 7.18, 27.71], [-8.63, 3.02, 28.16], [0.18, 8.91, 28.21], [-6.83, 1.39, 28.43], [-0.62, 3.66, 29.07], [-6.77, 5.27, 29.15], [-0.04, 6.38, 29.42], [-7.95, 7.07, 29.52], [-0.06, 1.08, 30.13], [-1.18, 8.77, 29.96], [-8.06, 1.35, 30.32], [-7.97, 4.69, 30.45], [-9.52, 2.91, 30.48], [1.69, 6.6, 31.49], [0.02, 4.68, 31.78], [0.19, 8.12, 31.54], [-6.61, 0.71, 31.76], [-7.83, 8.41, 32.18], [0.23, 2.32, 32.98], [-7.66, 3.06, 32.82], [-0.91, 4.02, 33.16], [-7.14, 5.83, 32.94], [-1.04, 7.83, 33.39], [-8.29, 1.03, 35.29], [0.77, 6.44, 33.65], [-9.04, 2.99, 34.53], [-0.28, 4.11, 35.11], [-8.28, 5.23, 35.37], [2.5, 9.1, 35.38], [1.64, 7.12, 35.13], [-0.1, 8.2, 35.51], [-2.71, 6.74, 48.51], [-0.84, 5.86, 48.27], [-2.01, 4.8, 46.69], [-2.75, 6.9, 46.4], [-1.24, 6.96, 44.78], [-2.03, 4.87, 44.47], [-0.52, 4.92, 42.87], [-1.26, 7.03, 42.56], [-2.43, 6.03, 40.96], [-0.53, 4.97, 40.64], [-1.65, 8.2, 39.05], [-2.44, 6.11, 38.74], [-0.95, 6.15, 37.23], [0.92, 5.09, 36.82], [-2.76, 2.52, 48.51], [-0.89, 1.64, 48.27], [-2.06, 0.58, 46.69], [-2.8, 2.69, 46.4], [-1.29, 2.75, 44.78], [-2.08, 0.65, 44.47], [-0.57, 0.7, 42.87], [-1.31, 2.81, 42.56], [-2.48, 1.82, 40.95], [-0.59, 0.77, 40.64], [-1.71, 3.98, 39.01], [-2.48, 1.89, 38.69], [-0.97, 1.87, 37.15], [-9.76, 0.75, 36.79], [-5.39, 5.68, 48.51], [-3.52, 4.8, 48.27], [-4.69, 3.75, 46.69], [-5.43, 5.85, 46.4], [-3.92, 5.91, 44.78], [-4.71, 3.81, 44.47], [-3.2, 3.86, 42.87], [-3.94, 5.98, 42.56], [-5.11, 4.98, 40.97], [-3.21, 3.93, 40.64], [-4.34, 7.16, 39.07], [-5.14, 5.05, 38.74], [-3.64, 5.19, 37.14], [-1.73, 4.12, 36.77], [-0.03, 7.79, 48.51], [1.84, 6.91, 48.27], [0.67, 5.86, 46.69], [-0.07, 7.96, 46.4], [1.44, 8.02, 44.78], [0.65, 5.92, 44.47], [-8.51, 5.97, 42.87], [1.42, 8.09, 42.56], [0.25, 7.08, 40.97], [-8.53, 6.02, 40.65], [1.02, 9.26, 39.04], [0.22, 7.13, 38.75], [1.74, 7.14, 37.2], [-7.03, 6.12, 36.83], [-5.44, 1.47, 48.51], [-3.57, 0.58, 48.27], [-1.96, 9.02, 46.69], [-5.48, 1.63, 46.4], [-3.97, 1.69, 44.78], [-1.98, 9.09, 44.47], [-0.47, 9.14, 42.87], [-3.99, 1.76, 42.56], [-5.15, 0.76, 40.96], [-0.48, 9.21, 40.65], [-4.38, 2.94, 39.05], [-5.15, 0.84, 38.7], [-3.66, 0.93, 37.13], [1.01, 9.34, 36.83], [-8.07, 4.63, 48.51], [-6.2, 3.75, 48.27], [-7.37, 2.69, 46.69], [-8.11, 4.8, 46.4], [-6.6, 4.86, 44.78], [-7.39, 2.76, 44.47], [-5.88, 2.81, 42.87], [-6.62, 4.92, 42.56], [-7.79, 3.92, 40.95], [-5.89, 2.87, 40.65], [-7.03, 6.08, 39.06], [-7.8, 3.95, 38.69], [-6.3, 4.01, 37.2], [-4.45, 3.09, 36.89], [-8.12, 0.41, 48.51], [-3.47, 9.02, 48.27], [-4.64, 7.97, 46.69], [-8.16, 0.58, 46.4], [-6.65, 0.64, 44.78], [-4.66, 8.03, 44.47], [-3.15, 8.08, 42.87], [-6.67, 0.7, 42.56], [-5.06, 9.2, 40.98], [-3.16, 8.15, 40.66], [-7.07, 1.87, 39.03], [-5.07, 9.27, 38.76], [-3.55, 9.32, 37.22], [-1.66, 8.24, 36.85], [-0.08, 3.58, 48.51], [-8.88, 2.69, 48.27], [-10.05, 1.64, 46.69], [-0.12, 3.74, 46.4], [-9.28, 3.8, 44.78], [-10.07, 1.7, 44.47], [-8.56, 1.75, 42.87], [-9.3, 3.87, 42.56], [0.2, 2.86, 40.95], [-8.58, 1.82, 40.64], [0.97, 5.01, 39.03], [0.18, 2.89, 38.67], [-8.97, 2.94, 37.09], [-7.05, 1.83, 36.82], [-8.02, 8.85, 48.51], [-6.15, 7.97, 48.27], [-7.32, 6.91, 46.69], [2.62, 9.01, 46.4], [-6.55, 9.07, 44.78], [-7.34, 6.98, 44.47], [-5.83, 7.03, 42.87], [-6.56, 9.14, 42.56], [-7.74, 8.14, 40.97], [-5.84, 7.09, 40.66], [-9.76, 0.81, 39.03], [-7.75, 8.2, 38.75], [-6.24, 8.25, 37.27], [-4.35, 7.31, 36.87]], "relaxed_positions_A": [[-6.07, 0.04, 7.49], [-1.68, 0.22, 8.87], [-5.58, 8.56, 8.76], [-2.18, 1.96, 9.0], [-4.86, 2.31, 9.61], [-1.35, 3.81, 9.94], [-3.21, 9.16, 10.29], [-2.25, 5.72, 10.2], [-6.76, 7.72, 10.52], [-3.25, 0.47, 11.16], [-4.11, 2.05, 11.16], [-2.76, 3.23, 11.54], [-5.28, 3.98, 11.55], [-5.2, 7.28, 11.98], [-3.73, 5.59, 12.1], [-2.54, 7.54, 12.47], [-5.33, 1.56, 12.41], [-4.0, 9.14, 12.57], [-0.94, 3.43, 13.56], [-2.46, 1.56, 13.66], [-2.38, 5.01, 13.74], [-6.44, 6.96, 14.04], [-5.04, 5.25, 14.04], [-5.04, 8.71, 14.53], [-7.62, 9.39, 14.62], [-3.67, 1.02, 14.9], [-4.48, 2.62, 14.98], [-3.61, 4.89, 15.62], [-2.5, 6.86, 15.84], [-1.82, 3.26, 15.89], [-3.77, 8.6, 16.33], [-5.26, 6.72, 16.52], [-3.03, 0.78, 16.55], [-0.36, 1.17, 17.11], [-5.11, 4.16, 17.33], [-1.0, 2.81, 17.43], [-6.66, 6.61, 17.66], [-2.55, 5.26, 17.76], [-7.3, 8.25, 17.98], [-4.63, 8.65, 18.54], [-2.4, 2.7, 18.57], [-3.89, 0.82, 18.76], [-5.84, 6.16, 19.2], [-5.15, 2.56, 19.26], [-4.05, 4.54, 19.47], [-3.18, 6.81, 20.11], [-3.99, 8.41, 20.19], [-0.04, 0.03, 20.47], [-2.62, 0.72, 20.56], [-2.6, 4.18, 21.04], [-1.22, 2.46, 21.06], [-5.27, 4.42, 21.37], [-5.22, 7.86, 21.43], [-6.72, 6.01, 21.55], [-3.72, 0.27, 22.5], [-2.44, 7.91, 22.62], [-5.17, 1.87, 22.68], [-3.89, 3.83, 22.99], [-2.5, 2.1, 23.01], [-2.49, 5.56, 23.49], [-5.07, 6.25, 23.58], [-3.67, 7.37, 23.85], [-4.48, 8.97, 23.94], [-1.05, 1.75, 24.57], [-5.29, 3.72, 24.79], [-4.6, 0.12, 24.85], [-6.55, 5.46, 25.29], [-2.71, 3.58, 25.47], [-3.03, 7.13, 25.51], [-5.69, 7.52, 26.07], [-2.56, 1.02, 26.28], [-6.33, 9.16, 26.39], [-4.11, 3.47, 26.62], [-5.33, 2.12, 26.72], [-4.75, 5.11, 26.94], [-2.08, 5.51, 27.5], [-7.73, 9.05, 27.53], [-3.89, 7.18, 27.71], [-3.29, 3.02, 28.16], [-5.15, 8.91, 28.21], [-1.5, 1.39, 28.43], [-5.96, 3.66, 29.07], [-1.44, 5.27, 29.15], [-5.37, 6.38, 29.42], [-2.62, 7.07, 29.52], [-5.39, 0.99, 29.97], [-6.59, 8.84, 30.04], [-2.71, 1.25, 30.32], [-2.66, 4.74, 30.4], [-4.12, 2.88, 30.39], [-3.83, 6.64, 31.33], [-5.19, 4.73, 31.39], [-5.19, 8.39, 31.7], [-1.36, 0.63, 32.01], [-2.5, 8.42, 31.96], [-5.22, 2.36, 32.3], [-2.2, 2.91, 32.63], [-6.24, 4.26, 32.78], [-2.14, 5.32, 33.65], [-6.22, 7.77, 33.61], [-2.93, 0.31, 33.56], [-4.36, 6.52, 33.42], [-3.83, 2.11, 33.89], [-5.17, 4.1, 34.24], [-3.01, 3.41, 35.41], [-2.87, 7.32, 35.47], [-3.71, 5.43, 34.91], [-5.49, 6.41, 35.51], [-0.73, 0.04, 7.49], [-7.01, 0.22, 8.87], [-0.24, 8.56, 8.76], [-7.52, 1.96, 9.0], [0.48, 2.31, 9.61], [-6.69, 3.81, 9.94], [2.12, 9.16, 10.29], [-7.59, 5.72, 10.2], [-1.43, 7.72, 10.52], [-8.58, 0.47, 11.16], [-9.45, 2.05, 11.16], [-8.09, 3.23, 11.54], [0.05, 3.98, 11.55], [0.14, 7.28, 11.98], [1.61, 5.59, 12.1], [-7.88, 7.54, 12.47], [0.01, 1.56, 12.41], [1.33, 9.14, 12.57], [-6.27, 3.43, 13.56], [-7.79, 1.56, 13.66], [-7.72, 5.01, 13.74], [-1.1, 6.96, 14.04], [0.29, 5.25, 14.04], [0.3, 8.71, 14.53], [-2.28, 9.39, 14.62], [-9.0, 1.02, 14.9], [-9.82, 2.62, 14.98], [-8.94, 4.89, 15.62], [-7.84, 6.86, 15.84], [-7.15, 3.26, 15.89], [1.56, 8.6, 16.33], [0.08, 6.72, 16.52], [-8.36, 0.78, 16.55], [-5.69, 1.17, 17.11], [0.23, 4.16, 17.33], [-6.33, 2.81, 17.43], [-1.32, 6.61, 17.66], [-7.89, 5.26, 17.76], [-1.96, 8.25, 17.98], [0.7, 8.65, 18.54], [-7.73, 2.7, 18.57], [-9.22, 0.82, 18.76], [-0.51, 6.16, 19.2], [0.18, 2.56, 19.26], [1.28, 4.54, 19.47], [-8.51, 6.81, 20.11], [1.34, 8.41, 20.19], [-5.37, 0.03, 20.47], [-7.95, 0.72, 20.56], [-7.94, 4.18, 21.04], [-6.55, 2.46, 21.06], [0.07, 4.42, 21.37], [0.12, 7.86, 21.43], [-1.39, 6.01, 21.55], [-9.06, 0.27, 22.5], [-7.78, 7.91, 22.62], [0.16, 1.87, 22.68], [-9.22, 3.83, 22.99], [-7.84, 2.1, 23.01], [-7.82, 5.56, 23.49], [0.27, 6.25, 23.58], [1.67, 7.37, 23.85], [0.85, 8.97, 23.94], [-6.39, 1.75, 24.57], [0.05, 3.72, 24.79], [-9.93, 0.12, 24.85], [-1.22, 5.46, 25.29], [-8.04, 3.58, 25.47], [-8.36, 7.13, 25.51], [-0.36, 7.52, 26.07], [-7.89, 1.02, 26.28], [-1.0, 9.16, 26.39], [-9.44, 3.47, 26.62], [0.0, 2.12, 26.72], [0.59, 5.11, 26.94], [-7.41, 5.51, 27.5], [-2.4, 9.05, 27.53], [1.45, 7.18, 27.71], [-8.63, 3.02, 28.16], [0.18, 8.91, 28.21], [-6.83, 1.39, 28.43], [-0.62, 3.66, 29.07], [-6.77, 5.27, 29.15], [-0.04, 6.38, 29.42], [-7.95, 7.07, 29.52], [-0.06, 1.08, 30.1], [-1.18, 8.76, 29.99], [-8.06, 1.34, 30.32], [-8.0, 4.68, 30.42], [-9.54, 2.9, 30.55], [1.69, 6.58, 31.5], [0.0, 4.74, 31.68], [0.21, 8.14, 31.54], [-6.59, 0.71, 31.77], [-7.79, 8.43, 32.14], [0.29, 2.36, 32.89], [-7.64, 3.05, 32.83], [-0.83, 4.09, 33.13], [-7.17, 5.84, 32.92], [-1.01, 7.83, 33.42], [-8.32, 1.05, 35.33], [0.76, 6.42, 33.61], [-9.04, 2.99, 34.53], [-0.27, 4.09, 35.11], [-8.31, 5.19, 35.4], [2.46, 9.11, 35.44], [1.66, 7.08, 35.13], [-0.09, 8.16, 35.54], [-2.71, 6.69, 48.56], [-0.84, 5.81, 48.32], [-2.01, 4.75, 46.73], [-2.74, 6.86, 46.44], [-1.24, 6.92, 44.82], [-2.03, 4.82, 44.51], [-0.52, 4.87, 42.92], [-1.25, 6.98, 42.6], [-2.43, 5.98, 41.01], [-0.53, 4.93, 40.69], [-1.65, 8.16, 39.09], [-2.44, 6.06, 38.79], [-0.96, 6.14, 37.28], [0.91, 5.07, 36.87], [-2.76, 2.47, 48.56], [-0.89, 1.59, 48.32], [-2.06, 0.54, 46.73], [-2.79, 2.64, 46.44], [-1.29, 2.7, 44.82], [-2.08, 0.6, 44.51], [-0.57, 0.65, 42.92], [-1.31, 2.77, 42.6], [-2.48, 1.77, 41.0], [-0.58, 0.72, 40.69], [-1.71, 3.94, 39.05], [-2.48, 1.83, 38.76], [-0.96, 1.83, 37.22], [-9.77, 0.73, 36.86], [-5.39, 5.64, 48.56], [-3.52, 4.76, 48.32], [-4.69, 3.7, 46.73], [-5.42, 5.8, 46.44], [-3.92, 5.86, 44.82], [-4.71, 3.76, 44.51], [-3.2, 3.82, 42.92], [-3.93, 5.93, 42.6], [-5.11, 4.93, 41.01], [-3.21, 3.88, 40.68], [-4.34, 7.12, 39.11], [-5.13, 5.0, 38.78], [-3.64, 5.16, 37.17], [-1.72, 4.07, 36.82], [-0.03, 7.75, 48.56], [1.84, 6.86, 48.32], [0.67, 5.81, 46.73], [-0.06, 7.91, 46.44], [1.44, 7.97, 44.82], [0.65, 5.87, 44.51], [-8.51, 5.93, 42.92], [1.43, 8.04, 42.6], [0.25, 7.03, 41.01], [-8.52, 5.98, 40.69], [1.02, 9.21, 39.08], [0.23, 7.09, 38.8], [1.77, 7.11, 37.25], [-7.04, 6.08, 36.86], [-5.44, 1.42, 48.56], [-3.57, 0.54, 48.32], [-1.96, 8.97, 46.73], [-5.48, 1.58, 46.44], [-3.97, 1.64, 44.82], [-1.98, 9.04, 44.51], [-0.47, 9.09, 42.92], [-3.99, 1.71, 42.6], [-5.16, 0.72, 41.01], [-0.47, 9.16, 40.69], [-4.38, 2.89, 39.07], [-5.15, 0.78, 38.78], [-3.65, 0.85, 37.22], [0.99, 9.31, 36.87], [-8.07, 4.58, 48.56], [-6.2, 3.7, 48.32], [-7.37, 2.64, 46.73], [-8.1, 4.75, 46.44], [-6.6, 4.81, 44.82], [-7.39, 2.71, 44.51], [-5.88, 2.76, 42.92], [-6.61, 4.87, 42.6], [-7.79, 3.87, 41.0], [-5.89, 2.83, 40.69], [-7.02, 6.03, 39.09], [-7.81, 3.93, 38.76], [-6.3, 3.95, 37.25], [-4.44, 3.02, 36.89], [-8.12, 0.36, 48.56], [-3.46, 8.97, 48.32], [-4.64, 7.92, 46.73], [-8.16, 0.53, 46.44], [-6.65, 0.59, 44.82], [-4.66, 7.98, 44.51], [-3.15, 8.03, 42.92], [-6.67, 0.66, 42.6], [-5.06, 9.15, 41.02], [-3.16, 8.1, 40.7], [-7.07, 1.83, 39.07], [-5.07, 9.23, 38.83], [-3.56, 9.3, 37.29], [-1.66, 8.21, 36.89], [-0.08, 3.53, 48.56], [-8.88, 2.65, 48.32], [-10.05, 1.59, 46.73], [-0.11, 3.69, 46.44], [-9.28, 3.75, 44.82], [-10.07, 1.65, 44.51], [-8.56, 1.71, 42.92], [-9.29, 3.82, 42.6], [0.2, 2.82, 40.99], [-8.58, 1.78, 40.69], [0.97, 4.98, 39.09], [0.19, 2.87, 38.74], [-8.97, 2.93, 37.16], [-7.06, 1.83, 36.89], [-8.02, 8.8, 48.56], [-6.14, 7.92, 48.32], [-7.32, 6.86, 46.73], [2.62, 8.97, 46.44], [-6.55, 9.03, 44.82], [-7.34, 6.93, 44.51], [-5.83, 6.98, 42.92], [-6.56, 9.09, 42.6], [-7.74, 8.09, 41.01], [-5.84, 7.04, 40.7], [-9.76, 0.77, 39.07], [-7.75, 8.14, 38.8], [-6.24, 8.25, 37.3], [-4.37, 7.29, 36.93]], "largest_force_eV_per_A": 0.076}, "notes_on_the_results": {"warnings": ["Y₂MoO₆'s bare levels, and so the dipole, are those of its partly filled plane, and may be far from a real surface's. So may the line-up, where the crystals hardly bond.", "The Fermi level has reached r²SCAN's own conduction band, whose carriers hold it back, so the barriers are less sure. The edges are read just behind the relaxed atoms.", "The joined cell has rearranged, moving an atom of O in Y₂MoO₆ by 2.5 Å, and another search could end elsewhere.", "The crystals have begun to react or mix, and the values include that. These atoms have lost at least half of their shortest bonds to their own crystal, and are bonded to the other: 1 O of Y₂MoO₆ (from Y to Nb)."]}, "run_times": ["structure search with the learned potential PET-MAD and D3 (342 atoms): 1,223 s on 16 vCPUs (AMD EPYC).", "r²SCAN+rVV10 potentials and edges of a bulk crystal in our DFT code (36 atoms): 29 s on 16 vCPUs (Intel Xeon).", "HSE06 band edges of a bulk crystal in our DFT code (36 atoms): 14 s on 60 vCPUs (AMD EPYC).", "r²SCAN+rVV10 relaxation of a slab in our DFT code, 5 runs (126 to 342 atoms): 162 to 3,107 s each on 16 vCPUs (AMD EPYC, Intel Xeon).", "r²SCAN+rVV10 single point of a slab in our DFT code, 2 runs (342 atoms): 415 to 452 s each on 60 vCPUs (Intel Xeon).", "r²SCAN+rVV10 single point of a slab in our DFT code, 3 runs (126 to 216 atoms): 102 to 434 s each on 16 vCPUs (Intel Xeon)."]}